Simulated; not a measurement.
{"reaction": "Ta((CH3)3CN)(N(CH3)2)3 + Al(CH3)3 → Ta((CH3)3CN)(N(CH3)2)2(CH3) + Al(N(CH3)2)(CH3)2", "what": "Exchange of ligands in the gas: N(CH3)2 on Ta changes places with CH3 on the Al of Al(CH3)3.", "abbreviations": {"(CH3)3CN": "tert-butylimido, bound by N"}, "about": "One reaction of two uncharged molecules in the gas. The first is a precursor for atomic layer or chemical vapour deposition, a fragment of one or the product of its earlier exchanges, and the other a co-reactant, etchant, by-product or radical that it may meet. Such reactions run where doses overlap, and are only analogues of those on a surface. The reaction was listed by rule, so the same pair may react faster in another way, and its molecules may never have been made. Each is taken as a monomer, though some, such as BH3 and many of Al's, dimerise. Formulas show which atoms are joined, and no multiple bonds.", "method": {"program": "PySCF 2.15.1, in Gaussian basis sets with density fitting. Elements beyond Kr have scalar-relativistic core potentials, and lighter ones no relativity.", "search": "The learned potential OrbMol-v2 searched each molecule's shapes, conformers and spins. It sought the path from random guesses with the bonds half made, and by drawing the free molecules together, and followed each saddle down on both sides. Isomers of one complex are taken to interconvert freely.", "structures": "The lowest few forms of each molecule and the lowest path's saddles were relaxed in ωB97X-D3(BJ), in def2-TZVP with def2-SVP on C and H. So were that path's intermediates, and the reactants' complex and the deepest one where the potential binds them by over 34 kJ/mol, in one whole spin. That functional also gave the harmonic vibrations (by finite differences), the dipoles, the Mayer bond orders and the Hirshfeld charges, whose free atoms are spherical, spin-restricted Hartree–Fock ones.", "energies": "Single points on those structures in def2-TZVPD, with no counterpoise correction. ωB97M-V is the main method, and each molecule has the spin that is lowest in it. Open shells are unrestricted, and so is a singlet saddle, pair's complex or molecule with a partly filled d shell, where ωB97X-D3(BJ) finds that lower. Those states were tested for stability only in that functional, from which the others start. The d⁰ molecules of Cr, Ru and Os were tested too, unless a doubt says otherwise, but are taken as open shells only where all four functionals prefer that by 8 kJ/mol or more, since exact exchange favours it. Other singlet molecules are restricted and untested. r²SCAN has no exact exchange, and usually puts barriers too low. Spin–orbit coupling is left out, but for the levels of free O, OH and halogen atoms, which are from separate first-order PBE0 runs in our DFT code.", "thermal_terms": "Ideal gases at 1 bar, of rigid rotors with unscaled harmonic vibrations, each in one conformer. The entropy of modes under about 100 cm⁻¹ is damped by Grimme's formula. All the methods share these terms.", "rates": "Transition-state theory from the free reactants over each saddle, with Eckart's tunnelling. That is in series with their meeting, as hard spheres 5 Å across, and with the products' parting, by detailed balance with such a meeting (or for a single product, with its falling apart at kT/h). They're forward rates, in the limit of high pressure, with any complex in a steady state. An error of 10 kJ/mol changes one eightfold at 300 °C. The shared entropies' error can be tenfold too, and isn't in the spread."}, "known_errors": ["Against measurements on small molecules, ωB97M-V missed three of our five marks. Its reaction enthalpies are off by 7 kJ/mol on average (8%) in 27 cases with no transition metal, which passed, and by 20 (24%) in 14 with one, which missed. Its 16 rates of abstraction are off threefold on average, which passed. Its 12 other rates are off twentyfold, and their changes between like cases by 106%, which missed. The worst are its only two of transition metals: Ti(NMe2)4 with NH3 is ten million times too slow, for no known reason, and Fe(CO)4 with H2, which changes spin, 20,000 times too fast. Its 20 activation energies are off by 7 kJ/mol (42%), which missed. In that order CCSD(T), which lacks that Ti case, is off by 6%, 16%, elevenfold, eightfold and 21%. Four more cases have no calculated rate. Nearly all the rates are of silanes and germanes, and none is of Mo, W, Ru, Rh or Ir, nor of an exchange between centres, a silylation, an addition to an oxo or a transfer of O.", "In 47 random cases with a rate, most of them small, a separate search from other random starts gave one over ten times higher in 1 (2%), by 300,000 times, and over ten times lower in 2.", "DFT refines only the potential's lowest saddle for a stage, unless that fails. "], "molecules": {"Ta((CH3)3CN)(N(CH3)2)3": {"spin": "singlet", "reacting_bonds": ["Ta–N 2.00 Å, order 1.06"], "charges_e": ["Ta +0.67"], "dipole_D": 1.52, "symmetry_number": 3}, "Al(CH3)3": {"spin": "singlet", "reacting_bonds": ["Al–C 1.96 Å, order 1.05"], "dipole_D": 0.01, "symmetry_number": 6}, "Ta((CH3)3CN)(N(CH3)2)2(CH3)": {"spin": "singlet", "reacting_bonds": ["Ta–C 2.19 Å, order 1.05"], "charges_e": ["Ta +0.66"], "dipole_D": 1.93, "symmetry_number": 1}, "Al(N(CH3)2)(CH3)2": {"spin": "singlet", "reacting_bonds": ["Al–N 1.78 Å, order 1.14"], "charges_e": ["Al +0.57"], "dipole_D": 0.17, "symmetry_number": 2}}, "reaction_enthalpy_at_298_K_kJ_mol": {"ωB97M-V": -2.0, "PW6B95-D3(BJ)": 1.4, "PBE0-D3(BJ)": 0.5, "r²SCAN-D4": -0.8, "range": "3.4 kJ/mol, of values near zero", "signs": "too near zero to tell"}, "of_which_zero_point_kJ_mol": 2.3, "reaction_entropy_at_298_K_J_mol_K": 9.8, "ωB97M-V_reaction_free_energy_at_1_bar_kJ_mol": {"100 °C": -6.1, "200 °C": -7.8, "300 °C": -9.7, "400 °C": -11.6}, "paths": [{"whole_spin": "singlet", "tries": 233, "path": "The lowest found. A lower one may exist.", "stages": [{"saddle_between": "the reactants' complex and the products' complex, by descents in DFT", "imaginary_mode_cm-1": "134i", "enthalpy_over_the_free_reactants_at_298_K_kJ_mol": {"ωB97M-V": -31.5, "PW6B95-D3(BJ)": -38.6, "PBE0-D3(BJ)": -26.1, "r²SCAN-D4": -24.6, "range": "14.0 kJ/mol, 46% of their mean size", "signs": "agree"}, "of_which_zero_point_kJ_mol": 16.0, "entropy_at_298_K_J_mol_K": -244.7, "parting": ["Ta–N 2.06 Å, order 0.93", "Al–C 2.38 Å, order 0.41"], "forming": ["Ta–C 2.33 Å, order 0.66", "Al–N 2.52 Å, order 0.20"], "other_bonds_between_the_two": ["Ta–Al 2.72 Å, order 0.17", "N–Al 1.98 Å, order 0.59"], "charge_on_the_first_reactants_atoms_e": 0.16, "structure_Å": "Ta 0.00 0.00 0.00; C -3.45 -1.55 0.23; H -3.21 -2.28 -0.55; H -3.47 -0.55 -0.23; H -4.45 -1.77 0.62; C -2.40 -1.60 1.36; C -2.39 -2.98 2.01; H -1.61 -3.03 2.79; H -3.36 -3.20 2.48; H -2.18 -3.77 1.28; C -2.75 -0.55 2.43; H -2.04 -0.61 3.26; H -2.71 0.47 2.01; H -3.76 -0.72 2.82; N -1.07 -1.29 0.82; C 2.10 -1.00 1.79; H 2.66 -0.09 2.07; H 1.20 -1.06 2.42; H 2.73 -1.88 2.03; N 1.75 -1.01 0.37; C 2.95 -1.23 -0.42; H 2.75 -1.20 -1.49; H 3.39 -2.22 -0.19; H 3.72 -0.47 -0.19; C -0.79 1.53 -2.72; H -0.73 2.63 -2.86; H -1.65 1.17 -3.31; H 0.12 1.09 -3.15; N -0.93 1.21 -1.31; C -2.05 1.93 -0.74; H -1.90 3.03 -0.78; H -3.00 1.70 -1.27; H -2.19 1.67 0.32; C 0.87 2.80 0.83; H 1.88 2.99 1.23; H 0.23 3.65 1.16; H 0.92 2.83 -0.27; N 0.34 1.53 1.29; C 0.21 1.51 2.73; H -0.17 0.54 3.08; H 1.18 1.70 3.24; H -0.50 2.29 3.08; Al -0.05 -2.72 -0.09; C -1.14 -3.84 -1.31; H -0.45 -4.43 -1.94; H -1.82 -3.30 -1.99; H -1.75 -4.58 -0.76; C 1.04 -3.93 1.02; H 0.59 -4.94 0.99; H 1.10 -3.62 2.07; H 2.08 -4.04 0.65; C 0.35 -1.27 -1.93; H 1.03 -0.54 -2.40; H 0.89 -2.22 -2.09; H -0.57 -1.31 -2.54"}], "lowest_complexes_found": [{"what": "the products' complex", "enthalpy_over_the_free_reactants_at_298_K_kJ_mol": {"ωB97M-V": -177.5, "PW6B95-D3(BJ)": -170.3, "PBE0-D3(BJ)": -165.5, "r²SCAN-D4": -163.6, "range": "13.9 kJ/mol, 8% of their mean size", "signs": "agree"}, "entropy_at_298_K_J_mol_K": -230.7, "parting": ["Ta–N 2.27 Å, order 0.51", "Al–C 4.67 Å, order 0.00"], "forming": ["Ta–C 2.22 Å, order 1.08", "Al–N 1.94 Å, order 0.61"], "other_bonds_between_the_two": ["N–Al 1.94 Å, order 0.60"], "charge_on_the_first_reactants_atoms_e": 0.24}, {"what": "the reactants' complex", "enthalpy_over_the_free_reactants_at_298_K_kJ_mol": {"ωB97M-V": -98.9, "PW6B95-D3(BJ)": -100.4, "PBE0-D3(BJ)": -94.1, "r²SCAN-D4": -94.1, "range": "6.3 kJ/mol, 7% of their mean size", "signs": "agree"}, "entropy_at_298_K_J_mol_K": -205.1, "parting": ["Ta–N 2.13 Å, order 0.65", "Al–C 1.99 Å, order 1.04"], "forming": ["Ta–C 3.51 Å, order 0.09", "Al–N 2.03 Å, order 0.45"], "charge_on_the_first_reactants_atoms_e": 0.34}]}], "rates": {"°C": [100, 200, 300, 400], "log10_rate_constant_cm3_per_molecule_and_s": {"ωB97M-V": [-14.6, -15.1, -15.4, -15.6], "PW6B95-D3(BJ)": [-13.6, -14.4, -14.8, -15.0], "PBE0-D3(BJ)": [-15.3, -15.7, -15.9, -16.0], "r²SCAN-D4": [-15.6, -15.9, -16.1, -16.1], "range": [2.0, 1.5, 1.3, 1.1]}, "ωB97M-V_log10_chance_per_collision": [-5.0, -5.6, -6.0, -6.2], "ωB97M-V_limited_at_300_°C_by": "a saddle", "ωB97M-V_tunnelling_factor_at_the_highest_saddle": [1.0, 1.0, 1.0, 1.0]}, "doubts": ["Some of these results are doubtful; see the notes after them."], "notes_on_the_results": {"doubts": ["Its highest saddle lies below the free reactants in electronic energy, where transition-state theory overstates the rate. No barrier was sought on the way into the complex before it.", "At 100 °C and 1 bar a complex's free energy in ωB97M-V is 87 kJ/mol under both the free reactants' and the products'. So once collisions have cooled it the pair can be held there, and the products may come far more slowly than this rate, which counts only free reactants."]}, "run_times": ["search over shapes, conformers and spins, with the learned potential OrbMol-v2, 2 runs (37 to 42 atoms): 181 to 234 s each on 16 vCPUs (AMD EPYC).", "ωB97X-D3(BJ) relaxations and vibrations, and single points in four functionals, in PySCF (42 atoms): 6,239 s on 32 vCPUs (AMD EPYC).", "search over shapes, conformers and spins, with the learned potential OrbMol-v2, 2 runs (13 to 18 atoms): 26 to 38 s each on 4 vCPUs (AMD EPYC).", "ωB97X-D3(BJ) relaxations and vibrations, and single points in four functionals, in PySCF (13 atoms): 320 s on 4 vCPUs (AMD EPYC).", "ωB97X-D3(BJ) relaxations and vibrations, and single points in four functionals, in PySCF (37 atoms): 5,519 s on 16 vCPUs (AMD EPYC).", "ωB97X-D3(BJ) relaxations and vibrations, and single points in four functionals, in PySCF (18 atoms): 494 s on 8 vCPUs (Intel Xeon).", "search for a reaction's path, with the learned potential OrbMol-v2 (55 atoms): 6,852 s on 16 vCPUs (AMD EPYC).", "ωB97X-D3(BJ) saddle search and vibrations, and single points in four functionals, in PySCF (55 atoms): 47,374 s on 32 vCPUs (Intel Xeon).", "ωB97X-D3(BJ) relaxation of a complex, its vibrations, and single points in four functionals, in PySCF, 2 runs (55 atoms): 17,819 to 21,492 s each on 32 vCPUs (AMD EPYC).", "search for a reaction's path, with the learned potential OrbMol-v2 (55 atoms): 2,059 s on 32 vCPUs (Intel Xeon)."]}